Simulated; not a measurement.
{"film": "amorphous In–Ga–Zn oxide (In:Ga:Zn = 10:1:1)", "defect": "an oxygen vacancy", "series": "Oxygen vacancies in amorphous In–Ga–Zn oxide (In:Ga:Zn = 10:1:1), from site to site", "method": "Plane-wave PAW DFT in our DFT code, at the one k-point (¼, ¼, ¼) and at the film's own fixed lattice. r²SCAN found the structures, with the middle of a smooth cutoff at 330 eV in the searches and then at 540 eV. HSE06, DD-PBE0 and HISS are single points at those structures, at 510 eV. DD-PBE0 has 1/ε∞ = 0.25 of exact exchange, by the film's calculated ε∞, and HISS is a double range-separated hybrid. An even number of electrons was relaxed without spin, and then tested for a lower magnetic state in r²SCAN, but in the hybrids only at saddles with a narrow gap. \"HSE06, relaxed\" is no single point, but has each structure converged again in HSE06. At each charge DFT relaxed starting structures about the site, and for a full shell that stayed there a learned potential proposed more. The lowest form at the site was taken, which needn't be the lowest in the cell. Where hops were searched, it then settled, step by step, into any lower minimum that it reaches with its electrons kept, either over less than 0.2 eV or, if that minimum is no hop away, by a way no higher than its lowest hop. Values are for the settled form unless they say otherwise. A vacancy lies at that O site of the perfect film which is left over when all O are matched to those by the least movement, so it can move while trapped electrons stay on some of the same metals. An ionised one often settles at another site, and its main level then includes that move. Annealing, which wasn't done, would let an ionised one find lower sites and the glass close up further about it, and so raise its levels. A hop moves an O or H by over 1.5 Å to another site, or changes what an H is bonded to. It keeps any trapped electrons at every minimum and saddle on its way, and in r²SCAN has a barrier back of at least 0.15 eV. Its barrier is r²SCAN's highest saddle over the start, with no zero-point energy or correction for images. Where it has several, those within 0.1 eV of that one were tested too, and some lower ones, as where its prefactor is large. Its rate adds the waiting time over any of them that lengthens the wait by a quarter or more in some method. An untested one may still be the slowest. A rate is along that one way, and counts no time in any minimum but the start. A hop's end may fall further. A single hop may be undone, so these aren't the activation energies of diffusion. Climbing-image nudged elastic bands (NEBs) ran towards the likeliest neighbouring minima. A saddle was sought at each hump, and any that converged was relaxed down both sides, until saddles, or NEBs with no hump, joined the two ends, or a few rounds had run. The lowest hops found are given, with each sort of end in turn. Rates are from harmonic transition-state theory with quantum modes and no thermal expansion, times Skodje and Truhlar's tunnelling factor for a parabolic barrier. A prefactor is one saddle's rate divided by exp(−barrier/kT), so it includes the zero-point energy, which the barrier leaves out. Every method's rate has r²SCAN's prefactor, in which any other mode within 15 cm⁻¹ of zero counts as 15. The modes are the whole cell's, at the lower cutoff. Structures and charges are r²SCAN's. In, Ga and Zn count as bonded to O within 2.65, 2.35 and 2.5 Å, and to H within 2.45, 2.2 and 2.25. A bond to O is broken or made if it passes that by 0.15 Å on both sides. Coordinates are in Å from the O, the vacant site, the H or the middle of two H.", "film's_making": "The film is modelled by 7 cubic, periodic and stoichiometric cells of 177 atoms, with no surface and no hydrogen of their own. A learned potential cooled each from a melt, at 30 K/ps from 1,900 to 700 K, at no pressure. Most compositions were cooled more slowly, but those like this one then tend to crystallise. 1 more of this film's cells was dropped for beginning to crystallise. r²SCAN relaxed the cells to zero pressure, though a cube keeps a shear stress of about 1 GPa, and aged them: it put a vacancy (neutral, and +2) or a proton at each O, or a hydride beside each metal atom, relaxed, undid that and relaxed again, and kept any form that was over 0.04 eV lower with no O–O or metal–metal bond. A wider search can still find lower ones. A sputtered or ALD film isn't made so, and its structure may differ.", "known_errors": "At 34 sites r²SCAN's search was repeated with twice the effort and another seed. Of their 50 lowest barriers, 37 stayed within 0.05 eV. The rest moved by a median of 24%, and three several-fold, mostly as the defect began in another form. At the full cutoff and with opposite finite differences, 12 hops' r²SCAN prefactors moved by 0.08 of a decade (root mean square; 20%), but the harmonic approximation itself wasn't tested. Converged again in cells eight times as large, in r²SCAN at the lower cutoff, 61 barriers moved by 0.10 eV (root mean square; 12% of their mean), and most where the defect rearranges the film widely. Nine more had saddles whose filled level lay over r²SCAN's conduction edge or within 0.3 eV of it, and at least four of those ionised. Even with their electrons kept at the defect, the nine fell by 25% on average (17% in HSE06 at those structures), and two by over 75%. At the same structures, 31 r²SCAN barriers differed in VASP by 0.05 eV (root mean square; 6%). Against the RPA at the same structures, 36 barriers of defects with H were on average 12% lower in r²SCAN, and 7 to 8% in HSE06 and DD-PBE0, while HISS's scattered by 12%. For 24 of bare vacancies, the root mean square difference was 5% in HSE06 and DD-PBE0, 10% in r²SCAN and 14% in HISS. ", "lab_check": "We found no measured barrier or rate that is known to be this defect's, so these values are unchecked. Models of films' anneals and transistors' drift that were built on like calculations have missed their tests against measurements.", "cell": {"atoms": "In60 Ga6 Zn6 O105", "side_Å": 13.43, "film's_density_g/cm³": 6.57}, "site": "cell 7, site 121 (In4), an O that was chosen at random, apart from its cell's others", "charges": [{"charge": "+2", "start": {"vacant_O_site_in_the_perfect_film": {"its_metals_(and_how_many_O_each_has)": "In at 2.05 Å (5 O), In at 2.18 Å (6 O), In at 2.21 Å (6 O), In at 2.28 Å (6 O)", "Bader_charge_e": -1.29, "electron's_potential_energy_over_the_mean_at_O_eV": 0.14}}, "search": "12 relaxations at neighbouring places, 23 NEBs and 24 saddles", "hops": [{"hop": "the vacancy moves", "saddles_on_the_way": 2, "film's_change": {"furthest_move": "O by 2.75 Å", "move_over_0.5_Å": "3 O and 2 In", "bonds_broken": "2 In–O, 1 Ga–O and 1 Zn–O", "bonds_made": "5 In–O and 2 Zn–O"}, "saddle": {"its_unstable_mode_moves_most": "O", "moving_O's_metals": "In at 2.13 Å (5 O), In at 2.27 Å (6 O), In at 2.42 Å (5 O), In at 2.47 Å (6 O)", "atoms_within_3.5_Å_of_the_moving_O_xyz": "O 0.00 0.00 0.00; In 1.95 -0.82 0.15; In -2.17 0.58 0.35; In 0.04 0.77 -2.29; In -0.59 -2.03 -1.27; O -2.04 -0.41 -1.52; O 1.13 -0.99 -2.10; O 2.99 0.90 -0.32; In -0.81 -1.93 2.36; O -0.08 -0.15 3.19; O -2.49 -0.67 2.04; O -1.42 -2.95 0.39; O -1.89 2.00 1.86", "imaginary_wavenumber_cm⁻¹": 81}, "end": {"metals_about_the_emptied_site": "In3"}, "end_over_the_start_eV": {"r²SCAN": -0.66, "HSE06": -0.68, "DD-PBE0": -0.69, "HISS": -0.8, "HSE06, relaxed": -0.71}, "barrier_eV": {"r²SCAN": 0.26, "HSE06": 0.35, "DD-PBE0": 0.35, "HISS": 0.45, "HSE06, relaxed": 0.34}, "barrier's_range_across_methods": {"eV": 0.19, "percent_of_their_mean": 54}, "zero-point_change_eV": -0.04, "rates": {"100 °C": {"prefactor_THz": 23.0, "log10_of_the_rate_per_second": {"r²SCAN": 9.8, "HSE06": 8.7, "DD-PBE0": 8.7, "HISS": 7.3, "HSE06, relaxed": 8.8}, "range_in_decades": 2.6}, "250 °C": {"prefactor_THz": 21.0, "log10_of_the_rate_per_second": {"r²SCAN": 10.8, "HSE06": 10.0, "DD-PBE0": 10.0, "HISS": 9.0, "HSE06, relaxed": 10.1}, "range_in_decades": 1.8}, "400 °C": {"prefactor_THz": 20.0, "log10_of_the_rate_per_second": {"r²SCAN": 11.3, "HSE06": 10.7, "DD-PBE0": 10.7, "HISS": 9.9, "HSE06, relaxed": 10.8}, "range_in_decades": 1.4}}}, {"hop": "the vacancy moves", "saddles_on_the_way": 1, "film's_change": {"furthest_move": "O by 2.64 Å", "move_over_0.5_Å": "6 O, 1 Ga, 1 In and 1 Zn", "bonds_broken": "5 In–O, 1 Ga–O and 1 Zn–O", "bonds_made": "6 In–O, 2 Ga–O and 1 Zn–O"}, "saddle": {"its_unstable_mode_moves_most": "O", "moving_O's_metals": "In at 2.06 Å (6 O), In at 2.08 Å (6 O), In at 2.27 Å (6 O)", "atoms_within_3.5_Å_of_the_moving_O_xyz": "O 0.00 0.00 0.00; In -1.96 0.11 -0.63; In 1.27 -1.08 1.25; In 1.08 0.24 -1.98; Ga 0.35 1.99 1.32; O -0.99 2.45 -0.06; O 1.83 1.00 1.77; O 2.52 -1.04 -0.81; O -1.00 0.77 -2.57; O -1.74 -1.83 -1.62; O 1.40 2.35 -1.54; O -0.12 -0.86 3.15; O 1.16 -3.10 0.37; O -2.55 -0.54 2.14; In -0.88 -3.34 -0.42", "imaginary_wavenumber_cm⁻¹": 81}, "end": {"metals_about_the_emptied_site": "In2Ga"}, "end_over_the_start_eV": {"r²SCAN": -0.54, "HSE06": -0.55, "DD-PBE0": -0.55, "HISS": -0.62, "HSE06, relaxed": -0.56}, "barrier_eV": {"r²SCAN": 0.38, "HSE06": 0.45, "DD-PBE0": 0.45, "HISS": 0.59, "HSE06, relaxed": 0.45}, "barrier's_range_across_methods": {"eV": 0.21, "percent_of_their_mean": 46}, "zero-point_change_eV": -0.05, "rates": {"100 °C": {"prefactor_THz": 46.0, "log10_of_the_rate_per_second": {"r²SCAN": 8.6, "HSE06": 7.6, "DD-PBE0": 7.5, "HISS": 5.7, "HSE06, relaxed": 7.5}, "range_in_decades": 2.9}, "250 °C": {"prefactor_THz": 38.0, "log10_of_the_rate_per_second": {"r²SCAN": 10.0, "HSE06": 9.3, "DD-PBE0": 9.2, "HISS": 7.9, "HSE06, relaxed": 9.2}, "range_in_decades": 2.0}, "400 °C": {"prefactor_THz": 35.0, "log10_of_the_rate_per_second": {"r²SCAN": 10.7, "HSE06": 10.2, "DD-PBE0": 10.2, "HISS": 9.2, "HSE06, relaxed": 10.1}, "range_in_decades": 1.6}}}, {"hop": "the vacancy moves", "saddles_on_the_way": 2, "at_the_highest": "a rearrangement on the way", "film's_change": {"furthest_move": "O by 2.48 Å", "move_over_0.5_Å": "1 O and 1 In", "bonds_broken": "2 In–O and 1 Zn–O", "bonds_made": "4 In–O and 1 Zn–O"}, "saddle": {"its_unstable_mode_moves_most": "O", "moving_O's_metals": "In at 2.11 Å (5 O), In at 2.17 Å (5 O), In at 2.58 Å (5 O)", "atoms_within_3.5_Å_of_the_moving_O_xyz": "O 0.00 0.00 0.00; In 1.42 0.66 1.41; In -1.07 -1.89 0.01; In 1.71 -0.80 -1.76; In -2.23 0.90 1.19; O 2.49 -1.01 0.35; O -2.67 -0.55 -0.32; O 0.67 -2.91 -0.52; O -2.24 2.14 -0.51; In -2.21 1.03 -2.25; O 1.03 2.74 1.58; Ga 1.96 -2.72 0.84; O 0.84 -2.44 2.30", "imaginary_wavenumber_cm⁻¹": 152}, "end": {"metals_about_the_emptied_site": "In3"}, "end_over_the_start_eV": {"r²SCAN": -0.14, "HSE06": -0.16, "DD-PBE0": -0.16, "HISS": -0.14}, "barrier_eV": {"r²SCAN": 0.47, "HSE06": 0.65, "DD-PBE0": 0.65, "HISS": 0.91, "HSE06, relaxed": 0.64}, "barrier's_range_across_methods": {"eV": 0.44, "percent_of_their_mean": 66}, "zero-point_change_eV": -0.08, "other_saddles_that_slow_it": [{"over_r²SCAN's_highest_eV": {"r²SCAN": -0.2, "HSE06": -0.25, "DD-PBE0": -0.25, "HISS": -0.31}, "imaginary_wavenumber_cm⁻¹": 83, "zero-point_change_eV": -0.06, "prefactor_THz": {"100 °C": 140.0, "250 °C": 120.0, "400 °C": 110.0}}], "rates": {"100 °C": {"prefactor_THz": 2400.0, "log10_of_the_rate_per_second": {"r²SCAN": 9.0, "HSE06": 6.6, "DD-PBE0": 6.5, "HISS": 3.1, "HSE06, relaxed": 6.8}, "range_in_decades": 5.9}, "250 °C": {"prefactor_THz": 1800.0, "log10_of_the_rate_per_second": {"r²SCAN": 10.7, "HSE06": 9.0, "DD-PBE0": 8.9, "HISS": 6.5, "HSE06, relaxed": 9.1}, "range_in_decades": 4.2}, "400 °C": {"prefactor_THz": 1700.0, "log10_of_the_rate_per_second": {"r²SCAN": 11.5, "HSE06": 10.3, "DD-PBE0": 10.2, "HISS": 8.4, "HSE06, relaxed": 10.4}, "range_in_decades": 3.1}}, "notes": ["At the end, relaxing in HSE06 led to another structure, with a move of 0.6 Å, so that has no value.", "Its prefactor is unusually large, as the modes are much softer at the saddle. The harmonic rate may be too high.", "Its rates count the other saddle given too, while the barrier and the prefactor beside them are those of r²SCAN's highest alone. A height over it is from single points at both saddles, as the search left them, with spin tested only at a narrow gap. Relaxed HSE06 takes HSE06's."]}]}, {"charge": "0", "start": {"vacant_O_site_in_the_perfect_film": {"its_metals_(and_how_many_O_each_has)": "In at 2.05 Å (5 O), In at 2.18 Å (6 O), In at 2.21 Å (6 O), In at 2.28 Å (6 O)", "Bader_charge_e": -1.29, "electron's_potential_energy_over_the_mean_at_O_eV": 0.14}, "trapped_electrons": {"of_the_highest_filled_level": "In with 3 O has 20% (and gains 0.68 e), In with 4 O has 13% (and gains 0.46 e)", "closest_of_those_metals": "In–In at 2.86 Å, against 3.66 in the perfect film"}}, "search": "13 relaxations at neighbouring places, 17 NEBs and 15 saddles", "ionising": "It can give electrons to the conduction band. In r²SCAN the lowest such way found has its top 0.75 eV over the start. That is only an upper bound, and has no rate, since the band lies well over its true edge at this k-point. That way is lower than any hop that was found at this charge, so in r²SCAN it would probably ionise first.", "hops": [{"hop": "the vacancy moves", "saddles_on_the_way": 2, "film's_change": {"furthest_move": "O by 4.17 Å", "move_over_0.5_Å": "7 O, 5 In and 1 Ga", "bonds_broken": "6 In–O, 1 Ga–O and 2 Zn–O", "bonds_made": "11 In–O and 1 Ga–O"}, "saddle": {"its_unstable_mode_moves_most": "O", "moving_O's_metals": "In at 2.08 Å (4 O), In at 2.28 Å (5 O), In at 2.29 Å (6 O)", "atoms_within_3.5_Å_of_the_moving_O_xyz": "O 0.00 0.00 0.00; In 0.67 -0.02 -1.97; In 0.09 1.29 1.88; In -1.96 -1.10 0.46; Ga 0.96 -1.86 1.10; O -0.54 -2.63 0.27; O -1.76 0.38 2.03; Zn 2.80 0.16 0.66; O 2.05 1.91 1.23; O 1.77 -1.77 -2.01; O 0.02 -1.81 2.76; O 1.53 1.82 -2.34", "imaginary_wavenumber_cm⁻¹": 178}, "end": {"trapped_electrons": {"of_the_highest_filled_level": "Zn with 3 O has 19% (and gains 0.48 e), Ga with 3 O has 17% (and gains 0.65 e)", "closest_of_those_metals": "Zn–Ga at 2.55 Å, against 3.30 in the perfect film"}, "metals_about_the_emptied_site": "In2GaZn"}, "end_over_the_start_eV": {"r²SCAN": 0.73, "HSE06": 0.96, "DD-PBE0": 0.96, "HISS": 1.18, "HSE06, relaxed": 1.0}, "barrier_eV": {"r²SCAN": 2.24, "HSE06": 2.74, "DD-PBE0": 2.8, "HISS": 3.49, "HSE06, relaxed": 2.73}, "barrier's_range_across_methods": {"eV": 1.24, "percent_of_their_mean": 44}, "zero-point_change_eV": -0.15, "rates": {"100 °C": {"prefactor_THz": 6700.0, "log10_of_the_rate_per_second": {"DD-PBE0": -22.0}}, "250 °C": {"prefactor_THz": 3600.0, "log10_of_the_rate_per_second": {"DD-PBE0": -11.4}}, "400 °C": {"prefactor_THz": 2800.0, "log10_of_the_rate_per_second": {"DD-PBE0": -5.5}}}, "notes": ["At the saddle, in r²SCAN, HSE06, HISS and relaxed HSE06, the highest filled level lies over the conduction edge or within 0.3 eV of it, so in a larger cell the band may take its electrons.", "Its prefactor is unusually large, as the modes are much softer at the saddle. The harmonic rate may be too high, or another of its saddles may limit it."]}]}], "note_on_the_runs": "A run of rough relaxations has up to four, with the time of all and the steps of the longest.", "run_times": ["rough r²SCAN relaxations of a search, in our DFT code, 7 runs (176 atoms): 116 to 553 s each on 8 vCPUs (AMD EPYC).", "rough r²SCAN bands, with their saddles and descents, in our DFT code, 40 runs (176 atoms): 89 to 1,485 s each on 8 vCPUs (AMD EPYC, Intel Xeon).", "r²SCAN saddle search and single point, in our DFT code, 5 runs (176 atoms): 241 to 483 s each on 8 vCPUs (AMD EPYC, Intel Xeon).", "single points in HSE06, DD-PBE0, HISS, with the search for lower states, in our DFT code, 8 runs (176 atoms): 683 to 12,331 s each on 16 vCPUs (AMD EPYC, Intel Xeon).", "HSE06 saddle search and single point, in our DFT code, 4 runs (176 atoms): 900 to 4,362 s each on 16 vCPUs (AMD EPYC, Intel Xeon).", "r²SCAN relaxation and single point, in our DFT code, 4 runs (176 atoms): 182 to 335 s each on 8 vCPUs (AMD EPYC, Intel Xeon).", "HSE06 relaxation and single point, in our DFT code, 4 runs (176 atoms): 543 to 2,248 s each on 16 vCPUs (AMD EPYC, Intel Xeon).", "the whole cell's rough r²SCAN force constants, by finite differences, in our DFT code, 6 runs (176 atoms): 14,360 to 33,435 s each on 4 vCPUs (AMD EPYC, Intel Xeon).", "the whole cell's rough r²SCAN force constants, by finite differences, in our DFT code, 2 runs (176 atoms): 213 to 266 s each on one H100.", "single points in r²SCAN, HSE06, DD-PBE0, HISS, with the search for lower states, in our DFT code, 4 runs (176 atoms): 45 to 63 s each on one H100."]}